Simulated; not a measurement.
{"formula": "Ba2Sb4SiS10", "space_group": "P4_2/mbc", "property": "effective masses", "method": {"name": "r²SCAN+rVV10 without spin–orbit coupling or phonons, as the bare bands' conductivity masses, averaged over each edge's carriers at 300 K", "program": "The DFT code and BoltzTraP2 26.3.1", "known_error": "In our tests against HSE06 with spin–orbit coupling, r²SCAN's mean masses were 8% off for the electrons of 12 semiconductors and 13% off for the holes of nine, which were mostly too light."}, "notes": ["A carrier's mass is the harmonic mean over directions.", "The distance to the next band is the least at one k-point, among the states within 0.1 eV of the edge.", "Spin–orbit coupling on its heavy atoms can change the masses markedly.", "The remaining notes are on the crystal's structure and ground state.", "The gap in r²SCAN+rVV10 is typically 20 to 30% too narrow, by our tests."], "values": {"electron_mass_mₑ": 0.5, "electron_masses_by_direction_mₑ": {"in the ab plane": 0.45, "along c": 0.64}, "electron_density_of_states_mass_mₑ": 0.47, "effective_density_of_conduction_states_at_300_K_per_cm3": 8.2e+18, "conduction_bottom_at": "Γ", "distance_to_the_next_conduction_band_eV": 0.17, "hole_mass_mₑ": 1.0, "hole_masses_by_direction_mₑ": {"in the ab plane": 1.2, "along c": 0.76}, "hole_density_of_states_mass_mₑ": 0.92, "effective_density_of_valence_states_at_300_K_per_cm3": 2.2e+19, "valence_top_at": "Γ", "distance_to_the_next_valence_band_eV": 0.2}, "structure": {"cell": {"a": 11.35, "c": 13.509}, "sites": [["Ba", "8g", 0.2325, 0.7325, 0.25], ["Sb", "8h", 0.0349, 0.8426, 0], ["Sb", "8h", 0.1347, 0.4166, 0], ["Si", "4b", 0, 0, 0.25], ["S", "8h", 0.2294, 0.7445, 0], ["S", "16i", 0.0193, 0.1477, 0.3454], ["S", "16i", 0.0226, 0.3219, 0.1331]], "relaxed_in": "r²SCAN+rVV10", "starting_structure": "a guess, made by putting other elements into another crystal's structure, and relaxing or resizing it with learned potentials"}, "ground_state": {"method": "r²SCAN+rVV10", "program": "dft", "energy_above_hull_meV_per_atom": 0, "magnetic_order": "none"}, "run_times": {"this_property": ["r²SCAN+rVV10 single point with band energies, 6 runs (68 atoms, 8 k-points): from 27 s (bands at 9 k-points) to 9.6 min (bands at 320 k-points) on 16 vCPUs, summing to 21 min.", "BoltzTraP2, band interpolation and Boltzmann transport (68 atoms, 13 bands, 163 irreducible k-points): 5 s on 4 vCPUs (AMD EPYC).", "Together these used 5.6 vCPU-hours."]}}